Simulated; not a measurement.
{"material": "Fm-3m ZrN(100) on Pnma CaSc₂O₄(001)", "family": "metals on semiconductors and insulators", "design": {"substrate": "CaSc2O4", "film": "ZrN", "fit": 1}, "method": "One abrupt interface between two stoichiometric slabs in vacuum, at 0 K, with the film strained to the substrate. Indices are on the axes of each space group's standard setting. Each crystal was relaxed beforehand in r²SCAN+rVV10 in VASP. The learned potential PET-MAD ranked its faces and endings, and with D3 chose the arrangement, and but for magnetic metals and some other magnets set the film's thinning and inner displacements and each slab's far face, which DFT holds as they are. r²SCAN+rVV10 in our DFT code (PAW, 480 eV, dipole correction) relaxed up to 6 Å on each side of the interface, and the same atoms of each slab alone, for up to three pairs of endings. The values are those of the pair with the highest work of separation less the cost of its two cuts, which is the potential's less what the bare slabs gain in DFT. Band edges are those of the unstrained bulk crystals in HSE06, plus any spin–orbit shift from r²SCAN in VASP, lined up by the atoms' potentials in each slab's middle, and followed to the interface along any field there.", "check_against_measurements": {"summary": "The barriers were compared with published measurements on 249 pairs, whatever face was measured and with a pair's two barriers related by its measured gap, and were 0.45 eV off for electrons and 0.53 for holes (root mean square), with the largest misses on wide gaps. Their differences between two substrates under one metal beat predicting none, though for electrons only narrowly without the gaps of over 5 eV, but those between two metals on one substrate didn't: they were 0.44 eV off against 0.38, though 70% of those measured at 0.2 eV or more had the right sign. The works were compared with those of 62 pairs, mostly from liquid drops on ceramics or glass and then raised by 28% (the median by which the solid metals' calculated surface energies exceed their liquids' measured surface tensions), and were 0.76 J/m² too high on average, most of all on nitrides, SiC and diamond, and their differences were worse than predicting none (1.04 against 0.54 J/m²). The dipole is unchecked. Where two metals' barriers were calculated to differ by 0.65 eV or more, the measured difference was typically a third of that, so a ranking of metals is the calculation's, and may not hold in real contacts. The 25 electron barriers that were calculated at 0.6 eV or less, with 1.5 eV or more for holes, were 0.5 eV too low on average. About a fifth of the library was added after this comparison: most of its magnets, ordered alloys and semimetals, every crystal of over 24 atoms, and those with Pr, Nd or a noble gas. Eleven electron barriers with those metals, seven of them Cr's, were then 0.77 eV off, or 0.43 without Cr on BN, which was 2.2 eV too low. Three more were stopped unfinished.", "properties": {"electron barrier": {"bar": "missed, with an error in a change of substrate of 0.63 eV, against a bar of 0.40 and 1.31 for predicting no change", "least_change_taken_as_resolved": "0.65 eV"}, "hole barrier": {"bar": "missed, with an error in a change of substrate of 0.80 eV, against a bar of 0.40 and 1.71 for predicting no change", "least_change_taken_as_resolved": "0.8 eV"}}, "failed": {"a barrier's change between two metals on one substrate": "an error of 0.44 eV, against a bar of 0.40 and 0.38 for predicting no change", "work of separation": "an error in a change of 1.04 J/m², against a bar of 0.45 and 0.54 for predicting no change"}}, "known_limit": "Against measurements of liquid metals on crystals with a gap, this method's works of separation did worse than predicting no change. They are those of ideal, clean faces, and can be many times the measured ones, above all on diamond, SiC and nitrides.", "warnings": ["Only those faces of CaSc₂O₄ that have small cells were tried, so it may have one of lower energy.", "Nothing tests how far the two crystals would react in time, or whether this interface could be grown. Other faces, endings or oxygen contents can give very different values."], "caution": "Some of these results are doubtful; see the notes after them.", "substrate": {"formula": "CaSc2O4", "space_group": "Pnma", "lattice_lengths_A": [9.422, 3.139, 11.103], "face": "(001)", "cells_in_the_ending": 1, "outer_planes_before_relaxing": "O, CaO at 0.6 Å, Sc₂ at 1.2 Å, O at 1.6 Å", "on_the_relaxed_bare_face": "each element's outermost atom lies at a depth of 0.0 Å for O, 0.8 Å for Ca and 0.9 Å for Sc", "hse06_gap_eV": 5.2, "r2scan_rvv10_gap_without_spin_orbit_coupling_eV": 3.99, "spin_orbit_coupling_included": false, "bare_ionisation_energy_eV": 6.77, "bare_electron_affinity_eV": 1.58}, "film": {"formula": "ZrN", "space_group": "Fm-3m", "lattice_lengths_A": [4.58, 4.58, 4.58], "face": "(100)", "cells_in_the_ending": 1, "outer_planes_before_relaxing": "ZrN, ZrN at 2.3 Å", "on_the_relaxed_bare_face": "each element's outermost atom lies at a depth of 0.0 Å for N and 0.2 Å for Zr", "note": "The lattice lengths are the unstrained crystal's, and the bare levels the strained film's.", "bare_work_function_eV": 2.11}, "fit": "3 cells of ZrN(100) on 1 of CaSc₂O₄(001), with [011] along [010], in 29.6 Å² and 92 atoms; the film is strained by −3.0% and −3.1% in the plane and +1.1% along its normal", "values": {"electron_barrier_eV": 0.43, "hole_barrier_eV": 4.76, "work_of_separation_J_per_m2": 1.69, "shortest_distance_across_A": 2.27, "interface_dipole_eV": 0.1}, "standard_errors": {"electron_barrier_eV": 0.2, "hole_barrier_eV": 0.2, "interface_dipole_eV": 0.2}, "definitions": {"electron_barrier_eV": "The substrate's conduction edge less the Fermi level.", "hole_barrier_eV": "The Fermi level less the substrate's valence edge.", "work_of_separation_J_per_m2": "The energy to part the interface into two relaxed slabs, with the film still strained.", "shortest_distance_across_A": "The shortest distance between an atom of the substrate and one of the film.", "interface_dipole_eV": "How far joining raises the film's levels against the substrate's, from where a common vacuum level puts them.", "standard_errors": "Rough allowances for tied endings, a field in a slab, charge in r²SCAN's bands or a semimetal's gap on the k-mesh. They aren't statistical, and leave out the method's own error."}, "search": ["the learned potential PET-MAD, with D3's dispersion, relaxed 32 placings, and has a work of separation of 1.90 J/m² for this one", "CaSc₂O₄ ends, before relaxing and in one cell of its face, in O, CaO at 0.6 Å, Sc₂ at 1.2 Å, O at 1.6 Å", "ZrN ends, before relaxing and in one cell of its face, in ZrN, ZrN at 2.3 Å"], "other_endings": [], "bonding": "shortest distance across 2.27 Å (N–Sc, the film's atom first); contacts within 1.17 times their covalent radii and 0.7 Å of both atoms' shortest: N–Sc 3.4 per nm² at 2.27 Å, Zr–O 10.1 per nm² at 2.29–2.50 Å, N–Ca 3.4 per nm² at 2.48 Å", "structure": {"cell_A": [[3.139, 0.0, 0.0], [0.0, 9.422, 0.0], [0.0, 0.0, 48.0]], "symbols": "O O Ca Sc Sc O O O O Sc Sc Ca O O O O Ca Sc Sc O O O O Sc Sc Ca O O O O Ca Sc Sc O O O O Sc Sc Ca O O O O Ca Sc Sc O O O O Sc Sc Ca O O Zr N Zr N Zr N Zr N Zr N Zr N Zr N Zr N Zr N Zr N Zr N Zr N Zr N Zr N Zr N Zr N Zr N Zr N", "substrate_atoms": 56, "positions_from_the_learned_potential_A": [[2.36, 0.22, 6.68], [0.79, 6.76, 7.26], [2.36, 2.31, 7.44], [2.36, 5.64, 7.74], [0.79, 8.82, 7.59], [0.79, 4.05, 7.79], [0.79, 1.34, 8.79], [2.36, 8.34, 9.21], [2.36, 5.46, 9.73], [2.36, 0.75, 10.13], [0.79, 4.04, 10.14], [0.78, 7.19, 10.52], [2.36, 2.82, 10.82], [0.79, 0.24, 11.34], [0.78, 4.91, 12.03], [2.35, 7.46, 12.51], [0.78, 2.41, 12.73], [0.78, 8.75, 13.19], [2.35, 5.46, 13.24], [2.35, 0.75, 13.59], [2.35, 3.54, 14.17], [0.78, 5.88, 14.69], [0.78, 8.67, 15.27], [0.78, 3.96, 15.62], [2.35, 0.67, 15.68], [2.35, 7.01, 16.13], [0.78, 1.96, 16.35], [2.35, 4.51, 16.83], [2.35, 9.23, 17.58], [0.78, 6.67, 18.07], [2.35, 2.3, 18.28], [2.35, 5.38, 18.74], [0.78, 8.67, 18.79], [0.78, 3.96, 19.14], [0.78, 1.17, 19.72], [2.35, 8.25, 20.24], [2.35, 5.47, 20.83], [2.35, 0.75, 21.17], [0.78, 4.04, 21.23], [0.78, 7.12, 21.68], [2.35, 2.75, 21.9], [0.78, 0.2, 22.38], [0.82, 4.93, 23.09], [2.33, 7.52, 23.58], [0.83, 2.44, 23.82], [0.72, 8.78, 24.24], [2.39, 5.51, 24.22], [2.26, 0.62, 24.92], [2.44, 3.59, 25.17], [0.83, 6.04, 25.59], [0.59, 8.72, 27.11], [0.96, 4.04, 26.62], [2.14, 0.77, 27.09], [2.24, 6.99, 27.04], [0.57, 2.12, 27.37], [2.62, 4.89, 27.62], [1.92, 3.71, 41.09], [0.35, 2.15, 41.32], [0.35, 5.28, 38.87], [1.92, 3.71, 38.91], [1.92, 3.71, 36.58], [0.35, 5.29, 36.58], [0.35, 5.29, 34.26], [1.92, 3.71, 34.26], [1.91, 3.71, 32.0], [0.35, 5.28, 31.94], [0.28, 5.25, 29.67], [1.89, 3.69, 29.79], [1.92, 0.57, 41.09], [0.35, 8.43, 41.32], [0.35, 2.14, 38.87], [1.92, 0.57, 38.91], [1.92, 0.57, 36.58], [0.35, 2.14, 36.58], [0.35, 2.14, 34.26], [1.92, 0.57, 34.26], [1.93, 0.57, 31.91], [0.35, 2.14, 31.96], [0.38, 2.16, 29.68], [1.97, 0.6, 29.47], [1.92, 6.86, 41.09], [0.35, 5.29, 41.32], [0.35, 8.42, 38.87], [1.92, 6.85, 38.91], [1.92, 6.86, 36.58], [0.35, 8.43, 36.58], [0.35, 8.43, 34.26], [1.92, 6.86, 34.26], [1.92, 6.87, 31.92], [0.36, 8.43, 31.94], [0.4, 8.45, 29.67], [1.92, 6.86, 29.52]], "relaxed_positions_A": [[2.36, 0.22, 6.68], [0.79, 6.76, 7.26], [2.36, 2.31, 7.44], [2.36, 5.64, 7.74], [0.79, 8.82, 7.59], [0.79, 4.05, 7.79], [0.79, 1.34, 8.79], [2.36, 8.34, 9.21], [2.36, 5.46, 9.73], [2.36, 0.75, 10.13], [0.79, 4.04, 10.14], [0.78, 7.19, 10.52], [2.36, 2.82, 10.82], [0.79, 0.24, 11.34], [0.78, 4.91, 12.03], [2.35, 7.46, 12.51], [0.78, 2.41, 12.73], [0.78, 8.75, 13.19], [2.35, 5.46, 13.24], [2.35, 0.75, 13.59], [2.35, 3.54, 14.17], [0.78, 5.88, 14.69], [0.78, 8.67, 15.27], [0.78, 3.96, 15.62], [2.35, 0.67, 15.68], [2.35, 7.01, 16.13], [0.78, 1.96, 16.35], [2.35, 4.51, 16.83], [2.35, 9.23, 17.58], [0.78, 6.67, 18.07], [2.35, 2.3, 18.28], [2.35, 5.38, 18.74], [0.78, 8.67, 18.79], [0.78, 3.96, 19.14], [0.78, 1.17, 19.72], [2.35, 8.25, 20.24], [2.35, 5.47, 20.83], [2.35, 0.75, 21.17], [0.78, 4.04, 21.23], [0.78, 7.12, 21.68], [2.35, 2.75, 21.9], [0.78, 0.2, 22.38], [0.81, 4.95, 23.06], [2.33, 7.51, 23.52], [0.82, 2.41, 23.86], [0.72, 8.75, 24.26], [2.39, 5.51, 24.23], [2.27, 0.58, 24.92], [2.42, 3.59, 25.13], [0.82, 6.07, 25.56], [0.58, 8.69, 27.17], [0.96, 4.02, 26.62], [2.13, 0.75, 27.17], [2.23, 6.98, 27.07], [0.57, 2.12, 27.35], [2.61, 4.87, 27.59], [1.94, 3.72, 41.09], [0.37, 2.16, 41.32], [0.37, 5.29, 38.87], [1.94, 3.72, 38.91], [1.94, 3.72, 36.58], [0.37, 5.3, 36.58], [0.37, 5.3, 34.26], [1.94, 3.72, 34.26], [1.93, 3.72, 32.01], [0.37, 5.3, 31.94], [0.31, 5.26, 29.68], [1.92, 3.7, 29.79], [1.94, 0.58, 41.09], [0.37, 8.44, 41.32], [0.37, 2.15, 38.87], [1.94, 0.58, 38.91], [1.94, 0.58, 36.58], [0.37, 2.15, 36.58], [0.37, 2.15, 34.26], [1.94, 0.58, 34.26], [1.95, 0.57, 31.88], [0.37, 2.16, 31.96], [0.41, 2.18, 29.67], [1.99, 0.62, 29.44], [1.94, 6.87, 41.09], [0.37, 5.3, 41.32], [0.37, 8.43, 38.87], [1.94, 6.86, 38.91], [1.94, 6.87, 36.58], [0.37, 8.44, 36.58], [0.37, 8.44, 34.26], [1.94, 6.87, 34.26], [1.94, 6.88, 31.92], [0.38, 8.43, 31.96], [0.43, 8.46, 29.65], [1.94, 6.88, 29.53]], "largest_force_eV_per_A": 0.078}, "notes_on_the_results": {"warnings": ["The Fermi level has reached r²SCAN's own conduction band, whose carriers hold it back, so the barriers are less sure. The edges are read just behind the relaxed atoms."]}, "run_times": ["structure search with the learned potential PET-MAD and D3 (92 atoms): 195 s on 16 vCPUs (AMD EPYC).", "r²SCAN+rVV10 potentials and edges of a bulk crystal in our DFT code (28 atoms): 17 s on 16 vCPUs (Intel Xeon).", "HSE06 band edges of a bulk crystal in our DFT code (28 atoms): 17 s on 60 vCPUs (AMD EPYC).", "r²SCAN+rVV10 relaxation of a slab in our DFT code, 3 runs (36 to 92 atoms): 32 to 228 s each on 16 vCPUs (AMD EPYC, Intel Xeon).", "r²SCAN+rVV10 single point of a slab in our DFT code, 3 runs (36 to 92 atoms): 27 to 157 s each on 16 vCPUs (AMD EPYC)."]}